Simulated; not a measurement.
{"formula": "RaYAuSe3", "space_group": "Cmcm", "property": "orbital make-up of the electronic states", "method": {"name": "r²SCAN+rVV10, with Löwdin's projections of the states", "program": "our DFT code", "known_error": "In our tests on 61 crystals, our DFT code and VASP agreed within 0.05 eV on a centre and 1 point on a share nine times in ten, but another choice of orbitals often changes a share by 10 to 60% of itself, and typically moves a centre by 0.1 eV, or by 0.3 for an early metal's d and 0.7 for a metal's p."}, "notes": ["Our DFT code projects the states on free atoms' orbitals, made orthogonal by Löwdin's method, and our own script averages over energy, so counts and shares are approximate.", "A shell's centre is the mean energy of the middle 80% of its filled states, over all its element's atoms, and its marks are the means around their 10% and 90% points. Its count includes its share of the bonds, so a formally empty shell has one too.", "Energies are from the valence-band top, and states are counted down to −12 eV, or −17 for Y 4d and Se 4p. A shell may have gaps between its marks, so its centre is a mean and needn't be a level. Weight in a distant band can pull a mark far out, and the centre too.", "The shares of the highest filled and the lowest empty state are means over any states that are degenerate with them. Those within 0.3 eV can differ, since a flatter band nearby can outweigh that state.", "The rest of the states lies in shells that aren't named, such as most elements' outer s, or in no orbital, as between the atoms. Most metals' empty p shells aren't projected on, so their neighbours' counts and shares take in part of that weight.", "The empty d shell of Ra is projected on for the shares, and not for the counts.", "The d shells of Ra and Y are wide enough to take in part of the neighbours' states, so their weight in the filled states can be too high.", "These states are calculated without spin–orbit coupling, which would split Au 5d and Se 4p.", "The remaining notes are on the crystal's structure and ground state.", "Nearly all the compounds of Ra from which the hull is built are copies of like elements' compounds, so a missing competing phase is likelier than usual.", "The gap in r²SCAN+rVV10 is typically 20 to 30% too narrow, by our tests."], "structure": {"cell": {"a": 4.251, "b": 14.385, "c": 10.716}, "sites": [["Ra", "4c", 0, 0.2498, 0.25], ["Y", "4a", 0, 0, 0], ["Au", "4c", 0, 0.5389, 0.25], ["Se", "4c", 0, 0.9264, 0.25], ["Se", "8f", 0, 0.3648, 0.5461]], "relaxed_in": "r²SCAN+rVV10", "starting_structure": "a guess, made by putting other elements into another crystal's structure, with its cell estimated from like compounds, by learned potentials and a fit to DFT's volumes"}, "values": {"filled_shells": {"Y 4d": {"electrons_per_atom": 1.9, "centre_eV": null, "lower_mark_eV": null, "upper_mark_eV": -1.2}, "Au 5d": {"electrons_per_atom": 9.7, "centre_eV": -3.84, "lower_mark_eV": -4.9, "upper_mark_eV": -1.3}, "Se 4p": {"electrons_per_atom": 4.9, "centre_eV": -2.62, "lower_mark_eV": -4.8, "upper_mark_eV": -0.8}}, "shares_within_0.3_eV_of_the_valence_band_top_percent": {"Se 4p": 73, "Au 5d": 21, "Ra 6d": 2, "Y 4d": 1, "the rest": 2}, "shares_within_0.3_eV_of_the_conduction_band_bottom_percent": {"Y 4d": 51, "Ra 6d": 27, "Se 4p": 7, "Au 5d": 3, "the rest": 13}, "shares_of_the_highest_filled_state_percent": {"Se 4p": 78, "Au 5d": 19, "Ra 6d": 2, "the rest": 1}, "shares_of_the_lowest_empty_state_percent": {"Y 4d": 52, "Ra 6d": 30, "Au 5d": 5, "Se 4p": 4, "the rest": 9}}, "ground_state": {"method": "r²SCAN+rVV10", "program": "our DFT code", "energy_above_hull_meV_per_atom": 5, "magnetic_order": "none"}, "notes_on_the_results": {"notes": ["Part of Y 4d lies far down, among the s bands, which pull its lower mark down to −11.2 eV, and can pull its centre too, which comes out at −3.44 eV, so neither is given as a value."]}, "run_times": {"this_property": ["Our DFT code, r²SCAN+rVV10 single point with density of states, 2 runs (12 atoms, 108 k-points, 1,176-point k-mesh for the density of states): 69 to 88 s each on 16 vCPUs (Intel Xeon).", "Of these, the runs added for the analysis of the shells (methods run: r²SCAN+rVV10) used 18 vCPU-minutes.", "Of these, the runs added for the analysis of the band edges (methods run: r²SCAN+rVV10) used 23 vCPU-minutes.", "A calculation may also rest on runs that weren't added for it."]}}